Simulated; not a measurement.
{"material": "P-3m1 BaMg₂As₂(10-11) on P4₂/mnm TiO₂(100)", "family": "junctions of semiconductors and insulators", "design": {"substrate": "TiO2", "film": "BaMg2As2", "fit": 1}, "method": "One abrupt interface between two stoichiometric slabs in vacuum, at 0 K, with the film strained to the substrate. Indices are on the axes of each space group's standard setting. Each crystal was relaxed beforehand in r²SCAN+rVV10 in VASP. The learned potential PET-MAD ranked its faces and endings, and with D3 chose the arrangement, and but for magnetic metals and some other magnets set the film's thinning and inner displacements and each slab's far face, which DFT holds as they are. r²SCAN+rVV10 in our DFT code (PAW, 480 eV, dipole correction) relaxed up to 6 Å on each side of the interface, and the same atoms of each slab alone, for up to three pairs of endings. The values are those of the pair with the highest work of separation less the cost of its two cuts, which is the potential's less what the bare slabs gain in DFT. Band edges are those of the unstrained bulk crystals in HSE06, plus any spin–orbit shift from r²SCAN in VASP, lined up by the atoms' potentials in each slab's middle, and followed to the interface along any field there.", "check_against_measurements": {"summary": "The valence offsets were compared with published measurements on 103 pairs, whatever face was measured, and the conduction offsets on 40, many of them derived from measured gaps. They were 0.91 and 0.93 eV off (root mean square). Half of the valence offsets were within 0.38 eV, but 19 missed by over 1 eV, and the worst by 3.9 eV. Sorted afterwards, those with a face that is said to be made neutral by a partly filled plane, or with a warning of a field, did no better than predicting no change, and those with a gap of over 6 eV were about 1.2 eV off. The work and the dipole are unchecked. About a fifth of the library was added after this comparison: most of its magnets, ordered alloys and semimetals, every crystal of over 24 atoms, and those with Pr, Nd or a noble gas.", "properties": {"valence offset": {"bar": "missed, with a mean error in a change of 0.92 eV, against a bar of 0.35 and 1.76 for predicting no change", "least_change_taken_as_resolved": "0.95 eV"}, "conduction offset": {"bar": "missed, with a mean error in a change of 0.70 eV, against a bar of 0.35 and 1.42 for predicting no change", "least_change_taken_as_resolved": "0.95 eV"}}}, "warnings": ["Nothing tests how far the two crystals would react in time, or whether this interface could be grown. Other faces, endings or oxygen contents can give very different values."], "caution": "Some of these results are doubtful; see the notes after them.", "substrate": {"formula": "TiO2", "space_group": "P4_2/mnm", "lattice_lengths_A": [4.587, 4.587, 2.957], "face": "(100)", "cells_in_the_ending": 1, "outer_planes_before_relaxing": "O, Ti at 0.9 Å, O at 1.8 Å, O at 2.3 Å", "on_the_relaxed_bare_face": "each element's outermost atom lies at a depth of 0.0 Å for O and 1.0 Å for Ti", "hse06_gap_eV": 3.37, "r2scan_rvv10_gap_without_spin_orbit_coupling_eV": 2.21, "spin_orbit_coupling_included": false, "bare_ionisation_energy_eV": 8.38, "bare_electron_affinity_eV": 5.0}, "film": {"formula": "BaMg2As2", "space_group": "P-3m1", "lattice_lengths_A": [4.468, 4.468, 7.729], "face": "(10-11)", "cells_in_the_ending": 1, "outer_planes_before_relaxing": "Mg, BaAs at 0.9 Å, As at 1.2 Å, Mg at 2.0 Å", "on_the_relaxed_bare_face": "each element's outermost atom lies at a depth of 0.0 Å for Mg, 0.3 Å for As and 0.5 Å for Ba", "note": "The lattice lengths are the unstrained crystal's, and the bare levels the strained film's.", "hse06_gap_eV": 1.57, "r2scan_rvv10_gap_without_spin_orbit_coupling_eV": 1.4, "spin_orbit_coupling_included": true, "bare_ionisation_energy_eV": 4.14, "bare_electron_affinity_eV": 2.56}, "fit": "2 cells of BaMg₂As₂(10-11) on 6 of TiO₂(100), with [1-210] along [010], in 81.4 Å² and 214 atoms; the film is strained by +2.7% and +2.6% in the plane and −0.8% along its normal", "values": {"valence_offset_eV": 2.72, "conduction_offset_eV": 0.92, "work_of_separation_J_per_m2": 0.66, "shortest_distance_across_A": 2.01, "interface_dipole_eV": -1.52, "alignment": "staggered (type II), with the lower conduction edge in TiO₂ and the higher valence edge in BaMg₂As₂"}, "standard_errors": {"valence_offset_eV": 0.2, "conduction_offset_eV": 0.2, "interface_dipole_eV": 0.2}, "definitions": {"valence_offset_eV": "The film's valence edge less the substrate's.", "conduction_offset_eV": "The film's conduction edge less the substrate's.", "work_of_separation_J_per_m2": "The energy to part the interface into two relaxed slabs, with the film still strained.", "shortest_distance_across_A": "The shortest distance between an atom of the substrate and one of the film.", "interface_dipole_eV": "How far joining raises the film's levels against the substrate's, from where a common vacuum level puts them.", "standard_errors": "Rough allowances for tied endings, a field in a slab, charge in r²SCAN's bands or a semimetal's gap on the k-mesh. They aren't statistical, and leave out the method's own error."}, "search": ["the learned potential PET-MAD, with D3's dispersion, relaxed 32 placings, and has a work of separation of 0.88 J/m² for this one", "TiO₂ ends, before relaxing and in one cell of its face, in O, Ti at 0.9 Å, O at 1.8 Å, O at 2.3 Å", "BaMg₂As₂ ends, before relaxing and in one cell of its face, in Mg, BaAs at 0.9 Å, As at 1.2 Å, Mg at 2.0 Å"], "other_endings": [], "bonding": "shortest distance across 2.01 Å (Mg–O, the film's atom first); contacts within 1.17 times their covalent radii and 0.7 Å of both atoms' shortest: Mg–O 2.5 per nm² at 2.01 Å, Ba–O 4.9 per nm² at 2.71–3.03 Å, As–Ti 1.2 per nm² at 3.09 Å", "structure": {"cell_A": [[0.0, 4.587, 0.0], [-17.744, 0.0, 0.0], [0.0, 0.0, 56.0]], "symbols": "O Ti O O Ti O O Ti O O Ti O O Ti O O Ti O O Ti O O Ti O O Ti O O Ti O O Ti O O Ti O O Ti O O Ti O O Ti O O Ti O O Ti O O Ti O O Ti O O Ti O O Ti O O Ti O O Ti O O Ti O O Ti O O Ti O O Ti O O Ti O O Ti O O Ti O O Ti O O Ti O O Ti O O Ti O O Ti O O Ti O O Ti O O Ti O O Ti O O Ti O O Ti O O Ti O O Ti O O Ti O O Ti O O Ti O O Ti O O Ti O Mg As Ba As Mg Mg As Ba As Mg Mg As Ba As Mg Mg As Ba As Mg Mg As Ba As Mg Mg As Ba As Mg Mg As Ba As Mg Mg As Ba As Mg Mg As Ba As Mg Mg As Ba As Mg Mg As Ba As Mg Mg As Ba As Mg Mg As Ba As Mg Mg As Ba As Mg", "substrate_atoms": 144, "positions_from_the_learned_potential_A": [[-14.79, 1.71, 7.1], [-13.31, 2.21, 8.07], [-14.78, 3.41, 8.85], [-13.31, 1.0, 9.44], [-14.8, 4.55, 10.31], [-13.31, 3.74, 11.21], [-14.79, 1.45, 11.72], [-13.31, 2.29, 12.63], [-14.79, 3.19, 13.53], [-13.31, 0.9, 14.02], [-14.79, 0.0, 14.92], [-13.31, 3.69, 15.82], [-14.79, 1.4, 16.32], [-13.31, 2.29, 17.22], [-14.79, 3.19, 18.11], [-13.31, 0.9, 18.61], [-14.79, 0.0, 19.51], [-13.31, 3.76, 20.45], [-14.82, 1.45, 20.96], [-13.32, 2.28, 21.75], [-14.76, 3.31, 22.73], [-13.32, 1.11, 23.23], [-14.77, 4.52, 24.07], [-13.25, 4.18, 25.11], [-11.83, 1.71, 7.1], [-10.35, 2.21, 8.07], [-11.83, 3.41, 8.85], [-10.35, 1.0, 9.44], [-11.84, 4.55, 10.31], [-10.35, 3.74, 11.21], [-11.83, 1.45, 11.72], [-10.35, 2.29, 12.63], [-11.83, 3.19, 13.53], [-10.35, 0.9, 14.02], [-11.83, 0.0, 14.92], [-10.35, 3.69, 15.82], [-11.83, 1.4, 16.32], [-10.35, 2.29, 17.22], [-11.83, 3.19, 18.11], [-10.35, 0.9, 18.61], [-11.83, 0.0, 19.51], [-10.35, 3.77, 20.46], [-11.83, 1.46, 20.92], [-10.34, 2.31, 21.75], [-11.84, 3.28, 22.71], [-10.34, 1.12, 23.22], [-11.85, 4.58, 23.94], [-10.4, 4.23, 25.11], [-8.87, 1.71, 7.1], [-7.4, 2.21, 8.07], [-8.87, 3.41, 8.85], [-7.39, 1.0, 9.44], [-8.88, 4.55, 10.31], [-7.39, 3.74, 11.21], [-8.87, 1.45, 11.72], [-7.39, 2.29, 12.63], [-8.87, 3.19, 13.53], [-7.39, 0.9, 14.02], [-8.87, 0.0, 14.92], [-7.39, 3.69, 15.82], [-8.87, 1.4, 16.32], [-7.39, 2.29, 17.22], [-8.87, 3.19, 18.11], [-7.39, 0.9, 18.61], [-8.87, 0.0, 19.51], [-7.39, 3.77, 20.46], [-8.86, 1.49, 20.92], [-7.39, 2.31, 21.83], [-8.88, 3.31, 22.78], [-7.41, 1.1, 23.24], [-8.91, 0.02, 24.03], [-7.41, 4.27, 25.18], [-5.92, 1.71, 7.1], [-4.44, 2.21, 8.07], [-5.91, 3.41, 8.85], [-4.44, 1.0, 9.44], [-5.92, 4.55, 10.31], [-4.44, 3.74, 11.21], [-5.91, 1.45, 11.72], [-4.44, 2.29, 12.63], [-5.91, 3.19, 13.53], [-4.44, 0.9, 14.02], [-5.91, 0.0, 14.92], [-4.44, 3.69, 15.82], [-5.91, 1.4, 16.32], [-4.44, 2.29, 17.22], [-5.91, 3.19, 18.11], [-4.44, 0.9, 18.61], [-5.91, 0.0, 19.51], [-4.44, 3.73, 20.45], [-5.91, 1.46, 20.95], [-4.44, 2.28, 21.77], [-5.92, 3.31, 22.77], [-4.47, 1.13, 23.34], [-5.86, 4.54, 24.1], [-4.37, 3.93, 25.03], [-2.96, 1.71, 7.1], [-1.48, 2.21, 8.07], [-2.95, 3.41, 8.85], [-1.48, 1.0, 9.44], [-2.97, 4.55, 10.31], [-1.48, 3.74, 11.21], [-2.96, 1.45, 11.72], [-1.48, 2.29, 12.63], [-2.96, 3.19, 13.53], [-1.48, 0.9, 14.02], [-2.96, 0.0, 14.92], [-1.48, 3.69, 15.82], [-2.96, 1.4, 16.32], [-1.48, 2.29, 17.22], [-2.96, 3.19, 18.11], [-1.48, 0.9, 18.61], [-2.96, 0.0, 19.51], [-1.47, 3.72, 20.45], [-2.95, 1.41, 20.99], [-1.45, 2.28, 21.82], [-2.96, 3.3, 22.66], [-1.46, 1.12, 23.38], [-2.96, 4.53, 23.95], [-1.57, 3.86, 25.02], [-0.0, 1.71, 7.1], [-16.27, 2.21, 8.07], [-17.74, 3.41, 8.85], [-16.26, 1.0, 9.44], [-0.01, 4.55, 10.31], [-16.27, 3.74, 11.21], [-17.74, 1.45, 11.72], [-16.27, 2.29, 12.63], [0.0, 3.19, 13.53], [-16.27, 0.9, 14.02], [0.0, 0.0, 14.92], [-16.27, 3.69, 15.82], [0.0, 1.4, 16.32], [-16.27, 2.29, 17.22], [0.0, 3.19, 18.11], [-16.27, 0.9, 18.61], [0.0, 0.0, 19.51], [-16.27, 3.73, 20.47], [-17.73, 1.43, 21.0], [-16.27, 2.3, 21.88], [-0.01, 3.32, 22.76], [-16.26, 1.11, 23.42], [-0.03, 4.5, 24.18], [-16.22, 3.8, 25.05], [-8.23, 0.47, 48.9], [-6.96, 2.76, 48.58], [-4.36, 0.47, 48.43], [-10.73, 0.47, 48.13], [-9.5, 2.76, 47.3], [-6.5, 2.76, 45.93], [-5.18, 0.47, 45.18], [-2.63, 2.76, 44.92], [-8.94, 2.76, 44.69], [-7.64, 0.47, 43.95], [-4.71, 0.47, 42.49], [-3.4, 2.76, 41.71], [-9.72, 2.76, 41.5], [-7.17, 0.47, 41.3], [-5.86, 2.77, 40.52], [-2.93, 2.76, 39.06], [-10.49, 2.76, 38.28], [-7.94, 0.47, 38.07], [-5.39, 2.76, 37.87], [-4.08, 0.47, 37.09], [-10.03, 2.76, 35.62], [-8.71, 0.47, 34.85], [-6.16, 2.76, 34.64], [-3.61, 0.47, 34.44], [-11.18, 0.47, 33.66], [-8.25, 0.47, 32.19], [-6.93, 2.76, 31.52], [-4.34, 0.48, 31.16], [-10.72, 0.41, 31.04], [-9.42, 2.69, 30.28], [-6.44, 2.62, 28.88], [-5.16, 0.43, 28.09], [-11.51, 0.26, 27.54], [-8.91, 2.47, 27.75], [-7.65, 0.18, 27.12], [-17.1, 2.76, 48.9], [-15.83, 0.47, 48.58], [-13.23, 2.76, 48.43], [-1.86, 2.76, 48.13], [-0.63, 0.47, 47.3], [-15.37, 0.47, 45.93], [-14.05, 2.76, 45.18], [-11.5, 0.47, 44.92], [-0.07, 0.47, 44.69], [-16.51, 2.77, 43.95], [-13.58, 2.76, 42.49], [-12.27, 0.47, 41.71], [-0.85, 0.47, 41.5], [-16.04, 2.76, 41.3], [-14.73, 0.47, 40.52], [-11.8, 0.47, 39.06], [-1.62, 0.47, 38.28], [-16.81, 2.76, 38.07], [-14.26, 0.47, 37.87], [-12.95, 2.77, 37.09], [-1.15, 0.47, 35.62], [-17.59, 2.76, 34.85], [-15.04, 0.47, 34.64], [-12.48, 2.76, 34.44], [-2.3, 2.77, 33.66], [-17.12, 2.76, 32.19], [-15.84, 0.47, 31.48], [-13.25, 2.75, 31.19], [-1.82, 2.83, 30.98], [-0.54, 0.56, 30.16], [-15.34, 0.58, 28.83], [-14.07, 2.8, 28.14], [-2.65, 2.95, 27.37], [-0.02, 0.73, 27.53], [-16.43, 3.01, 26.92]], "relaxed_positions_A": [[-14.79, 1.71, 7.1], [-13.31, 2.21, 8.07], [-14.78, 3.41, 8.85], [-13.31, 1.0, 9.44], [-14.8, 4.55, 10.31], [-13.31, 3.74, 11.21], [-14.79, 1.45, 11.72], [-13.31, 2.29, 12.63], [-14.79, 3.19, 13.53], [-13.31, 0.9, 14.02], [-14.79, 0.0, 14.92], [-13.31, 3.69, 15.82], [-14.79, 1.4, 16.32], [-13.31, 2.29, 17.22], [-14.79, 3.19, 18.11], [-13.31, 0.9, 18.61], [-14.79, 0.0, 19.51], [-13.3, 3.73, 20.41], [-14.82, 1.42, 20.95], [-13.35, 2.26, 21.74], [-14.75, 3.3, 22.71], [-13.3, 1.08, 23.2], [-14.77, 4.52, 24.06], [-13.24, 4.18, 25.11], [-11.83, 1.71, 7.1], [-10.35, 2.21, 8.07], [-11.83, 3.41, 8.85], [-10.35, 1.0, 9.44], [-11.84, 4.55, 10.31], [-10.35, 3.74, 11.21], [-11.83, 1.45, 11.72], [-10.35, 2.29, 12.63], [-11.83, 3.19, 13.53], [-10.35, 0.9, 14.02], [-11.83, 0.0, 14.92], [-10.35, 3.69, 15.82], [-11.83, 1.4, 16.32], [-10.35, 2.29, 17.22], [-11.83, 3.19, 18.11], [-10.35, 0.9, 18.61], [-11.83, 0.0, 19.51], [-10.35, 3.74, 20.43], [-11.82, 1.44, 20.9], [-10.35, 2.29, 21.75], [-11.83, 3.27, 22.69], [-10.33, 1.1, 23.21], [-11.84, 4.57, 23.93], [-10.39, 4.2, 25.1], [-8.87, 1.71, 7.1], [-7.4, 2.21, 8.07], [-8.87, 3.41, 8.85], [-7.39, 1.0, 9.44], [-8.88, 4.55, 10.31], [-7.39, 3.74, 11.21], [-8.87, 1.45, 11.72], [-7.39, 2.29, 12.63], [-8.87, 3.19, 13.53], [-7.39, 0.9, 14.02], [-8.87, 0.0, 14.92], [-7.39, 3.69, 15.82], [-8.87, 1.4, 16.32], [-7.39, 2.29, 17.22], [-8.87, 3.19, 18.11], [-7.39, 0.9, 18.61], [-8.87, 0.0, 19.51], [-7.39, 3.74, 20.43], [-8.87, 1.46, 20.91], [-7.38, 2.3, 21.83], [-8.88, 3.3, 22.75], [-7.4, 1.08, 23.23], [-8.9, 0.0, 24.02], [-7.41, 4.23, 25.17], [-5.92, 1.71, 7.1], [-4.44, 2.21, 8.07], [-5.91, 3.41, 8.85], [-4.44, 1.0, 9.44], [-5.92, 4.55, 10.31], [-4.44, 3.74, 11.21], [-5.91, 1.45, 11.72], [-4.44, 2.29, 12.63], [-5.91, 3.19, 13.53], [-4.44, 0.9, 14.02], [-5.91, 0.0, 14.92], [-4.44, 3.69, 15.82], [-5.91, 1.4, 16.32], [-4.44, 2.29, 17.22], [-5.91, 3.19, 18.11], [-4.44, 0.9, 18.61], [-5.91, 0.0, 19.51], [-4.44, 3.7, 20.42], [-5.92, 1.43, 20.93], [-4.41, 2.25, 21.75], [-5.92, 3.3, 22.74], [-4.47, 1.1, 23.31], [-5.86, 4.53, 24.08], [-4.38, 3.91, 25.02], [-2.96, 1.71, 7.1], [-1.48, 2.21, 8.07], [-2.95, 3.41, 8.85], [-1.48, 1.0, 9.44], [-2.97, 4.55, 10.31], [-1.48, 3.74, 11.21], [-2.96, 1.45, 11.72], [-1.48, 2.29, 12.63], [-2.96, 3.19, 13.53], [-1.48, 0.9, 14.02], [-2.96, 0.0, 14.92], [-1.48, 3.69, 15.82], [-2.96, 1.4, 16.32], [-1.48, 2.29, 17.22], [-2.96, 3.19, 18.11], [-1.48, 0.9, 18.61], [-2.96, 0.0, 19.51], [-1.47, 3.69, 20.42], [-2.95, 1.37, 20.98], [-1.41, 2.31, 21.86], [-2.97, 3.29, 22.64], [-1.45, 1.09, 23.41], [-2.96, 4.52, 23.94], [-1.6, 3.78, 25.0], [-0.0, 1.71, 7.1], [-16.27, 2.21, 8.07], [-17.74, 3.41, 8.85], [-16.26, 1.0, 9.44], [-0.01, 4.55, 10.31], [-16.27, 3.74, 11.21], [-17.74, 1.45, 11.72], [-16.27, 2.29, 12.63], [0.0, 3.19, 13.53], [-16.27, 0.9, 14.02], [0.0, 0.0, 14.92], [-16.27, 3.69, 15.82], [0.0, 1.4, 16.32], [-16.27, 2.29, 17.22], [0.0, 3.19, 18.11], [-16.27, 0.9, 18.61], [0.0, 0.0, 19.51], [-16.27, 3.71, 20.44], [-17.73, 1.41, 21.0], [-16.3, 2.31, 21.93], [-0.0, 3.3, 22.78], [-16.25, 1.09, 23.44], [-0.04, 4.55, 24.33], [-16.18, 3.73, 25.01], [-8.25, 0.45, 48.83], [-6.97, 2.74, 48.51], [-4.38, 0.45, 48.36], [-10.75, 0.45, 48.07], [-9.52, 2.74, 47.23], [-6.52, 2.75, 45.86], [-5.2, 0.45, 45.12], [-2.65, 2.74, 44.86], [-8.96, 2.75, 44.62], [-7.66, 0.45, 43.89], [-4.73, 0.45, 42.42], [-3.42, 2.74, 41.64], [-9.74, 2.74, 41.44], [-7.19, 0.45, 41.23], [-5.88, 2.75, 40.45], [-2.95, 2.74, 38.99], [-10.51, 2.74, 38.21], [-7.96, 0.45, 38.0], [-5.41, 2.75, 37.8], [-4.1, 0.45, 37.02], [-10.04, 2.74, 35.56], [-8.73, 0.45, 34.78], [-6.18, 2.74, 34.57], [-3.63, 0.45, 34.37], [-11.19, 0.45, 33.59], [-8.27, 0.45, 32.13], [-6.95, 2.74, 31.45], [-4.34, 0.46, 31.14], [-10.74, 0.39, 30.95], [-9.44, 2.68, 30.23], [-6.46, 2.64, 28.83], [-5.2, 0.44, 28.06], [-11.5, 0.23, 27.51], [-8.94, 2.48, 27.67], [-7.66, 0.2, 27.08], [-17.12, 2.74, 48.83], [-15.85, 0.45, 48.51], [-13.25, 2.74, 48.36], [-1.88, 2.74, 48.07], [-0.65, 0.45, 47.23], [-15.39, 0.45, 45.86], [-14.07, 2.74, 45.12], [-11.52, 0.45, 44.86], [-0.08, 0.45, 44.62], [-16.53, 2.75, 43.89], [-13.6, 2.74, 42.42], [-12.29, 0.45, 41.64], [-0.87, 0.45, 41.44], [-16.06, 2.75, 41.23], [-14.75, 0.45, 40.45], [-11.82, 0.45, 38.99], [-1.64, 0.45, 38.21], [-16.83, 2.74, 38.0], [-14.28, 0.45, 37.8], [-12.97, 2.75, 37.02], [-1.17, 0.45, 35.56], [-17.6, 2.74, 34.78], [-15.05, 0.45, 34.57], [-12.5, 2.75, 34.37], [-2.32, 2.75, 33.59], [-17.14, 2.74, 32.13], [-15.87, 0.46, 31.37], [-13.25, 2.73, 31.15], [-1.83, 2.8, 30.86], [-0.57, 0.52, 30.07], [-15.32, 0.53, 28.74], [-14.07, 2.75, 28.05], [-2.74, 2.92, 27.3], [-0.02, 0.69, 27.33], [-16.4, 2.94, 26.85]], "largest_force_eV_per_A": 0.078}, "notes_on_the_results": {"warnings": ["The slab of TiO₂ carries a field, by which its levels are put 0.14 eV lower at the interface than in its middle. The values are less sure for that.", "In r²SCAN's narrower gaps the two crystals' bands overlap, so charge that passes between them may make the offsets too small."]}, "run_times": ["structure search with the learned potential PET-MAD and D3 (214 atoms): 309 s on 16 vCPUs (AMD EPYC).", "r²SCAN+rVV10 potentials and edges of a bulk crystal in our DFT code, 2 runs (5 to 6 atoms): 4 s each on 16 vCPUs (AMD EPYC).", "HSE06 band edges of a bulk crystal in our DFT code, 2 runs (5 to 6 atoms): 6 s each on 16 vCPUs (AMD EPYC).", "r²SCAN+rVV10 relaxation of a slab in our DFT code, 3 runs (70 to 214 atoms): 134 to 977 s each on 16 vCPUs (AMD EPYC).", "r²SCAN+rVV10 single point of a slab in our DFT code, 3 runs (70 to 214 atoms): 107 to 516 s each on 16 vCPUs (AMD EPYC, Intel Xeon)."]}